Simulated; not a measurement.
{"material": "Fddd TiGe₂(111) on Pm-3m UO₃(110)", "family": "metals on semiconductors and insulators", "design": {"substrate": "UO3", "film": "TiGe2", "fit": 1}, "method": "One abrupt interface between two stoichiometric slabs in vacuum, at 0 K, with the film strained to the substrate. Indices are on the axes of each space group's standard setting. Each crystal was relaxed beforehand in r²SCAN+rVV10 in VASP. The learned potential PET-MAD ranked its faces and endings, and with D3 chose the arrangement, and but for magnetic metals and some other magnets set the film's thinning and inner displacements and each slab's far face, which DFT holds as they are. r²SCAN+rVV10 in our DFT code (PAW, 480 eV, dipole correction) relaxed up to 6 Å on each side of the interface, and the same atoms of each slab alone, for up to three pairs of endings. The values are those of the pair with the highest work of separation less the cost of its two cuts, which is the potential's less what the bare slabs gain in DFT. Band edges are those of the unstrained bulk crystals in HSE06, plus any spin–orbit shift from r²SCAN in VASP, lined up by the atoms' potentials in each slab's middle, and followed to the interface along any field there.", "check_against_measurements": {"summary": "The barriers were compared with published measurements on 249 pairs, whatever face was measured and with a pair's two barriers related by its measured gap, and were 0.45 eV off for electrons and 0.53 for holes (root mean square), with the largest misses on wide gaps. Their differences between two substrates under one metal beat predicting none, though for electrons only narrowly without the gaps of over 5 eV, but those between two metals on one substrate didn't: they were 0.44 eV off against 0.38, though 70% of those measured at 0.2 eV or more had the right sign. The works were compared with those of 62 pairs, mostly from liquid drops on ceramics or glass and then raised by 28% (the median by which the solid metals' calculated surface energies exceed their liquids' measured surface tensions), and were 0.76 J/m² too high on average, most of all on nitrides, SiC and diamond, and their differences were worse than predicting none (1.04 against 0.54 J/m²). The dipole is unchecked. Where two metals' barriers were calculated to differ by 0.65 eV or more, the measured difference was typically a third of that, so a ranking of metals is the calculation's, and may not hold in real contacts. The 25 electron barriers that were calculated at 0.6 eV or less, with 1.5 eV or more for holes, were 0.5 eV too low on average. About a fifth of the library was added after this comparison: most of its magnets, ordered alloys and semimetals, every crystal of over 24 atoms, and those with Pr, Nd or a noble gas. Eleven electron barriers with those metals, seven of them Cr's, were then 0.77 eV off, or 0.43 without Cr on BN, which was 2.2 eV too low. Three more were stopped unfinished.", "properties": {"electron barrier": {"bar": "missed, with an error in a change of substrate of 0.63 eV, against a bar of 0.40 and 1.31 for predicting no change", "least_change_taken_as_resolved": "0.65 eV"}, "hole barrier": {"bar": "missed, with an error in a change of substrate of 0.80 eV, against a bar of 0.40 and 1.71 for predicting no change", "least_change_taken_as_resolved": "0.8 eV"}}, "failed": {"a barrier's change between two metals on one substrate": "an error of 0.44 eV, against a bar of 0.40 and 0.38 for predicting no change", "work of separation": "an error in a change of 1.04 J/m², against a bar of 0.45 and 0.54 for predicting no change"}}, "known_limit": "Against measurements of liquid metals on crystals with a gap, this method's works of separation did worse than predicting no change. They are those of ideal, clean faces, and can be many times the measured ones, above all on diamond, SiC and nitrides.", "warnings": ["Nothing tests how far the two crystals would react in time, or whether this interface could be grown. Other faces, endings or oxygen contents can give very different values."], "caution": "Some of these results are doubtful; see the notes after them.", "substrate": {"formula": "UO3", "space_group": "Pm-3m", "lattice_lengths_A": [4.131, 4.131, 4.131], "face": "(110)", "cells_in_the_ending": 1, "outer_planes_before_relaxing": "O, UO at 1.5 Å, O₂ at 2.9 Å (the cut goes through a plane of O₂, and leaves it partly filled, with O)", "on_the_relaxed_bare_face": "each element's outermost atom lies at a depth of 0.0 Å for O and 1.3 Å for U", "hse06_gap_eV": 2.34, "r2scan_rvv10_gap_without_spin_orbit_coupling_eV": 1.84, "spin_orbit_coupling_included": true, "bare_ionisation_energy_eV": 7.38, "bare_electron_affinity_eV": 5.04}, "film": {"formula": "TiGe2", "space_group": "Fddd", "lattice_lengths_A": [5.016, 8.589, 8.74], "face": "(111)", "cells_in_the_ending": 1, "outer_planes_before_relaxing": "Ge, Ge at 1.0 Å, Ti at 1.3 Å, Ti at 2.3 Å", "on_the_relaxed_bare_face": "each element's outermost atom lies at a depth of 0.0 Å for Ge and 1.1 Å for Ti", "note": "The lattice lengths are the unstrained crystal's, and the bare levels the strained film's.", "bare_work_function_eV": 4.46}, "fit": "2 cells of TiGe₂(111) on 2 of UO₃(110), with [01-1] along [1-10], in 48.3 Å² and 92 atoms; the film is strained by +4.4% and −4.7% in the plane and +0.8% along its normal", "values": {"electron_barrier_eV": 0.4, "hole_barrier_eV": 1.94, "work_of_separation_J_per_m2": 0.82, "shortest_distance_across_A": 1.9, "interface_dipole_eV": -0.99}, "standard_errors": {"electron_barrier_eV": 0.2, "hole_barrier_eV": 0.2, "interface_dipole_eV": 0.2}, "definitions": {"electron_barrier_eV": "The substrate's conduction edge less the Fermi level.", "hole_barrier_eV": "The Fermi level less the substrate's valence edge.", "work_of_separation_J_per_m2": "The energy to part the interface into two relaxed slabs, with the film still strained.", "shortest_distance_across_A": "The shortest distance between an atom of the substrate and one of the film.", "interface_dipole_eV": "How far joining raises the film's levels against the substrate's, from where a common vacuum level puts them.", "standard_errors": "Rough allowances for tied endings, a field in a slab, charge in r²SCAN's bands or a semimetal's gap on the k-mesh. They aren't statistical, and leave out the method's own error."}, "search": ["the learned potential PET-MAD, with D3's dispersion, relaxed 32 placings, and has a work of separation of 1.33 J/m² for this one", "UO₃ ends, before relaxing and in one cell of its face, in O, UO at 1.5 Å, O₂ at 2.9 Å (the cut goes through a plane of O₂, and leaves it partly filled, with O)", "TiGe₂ ends, before relaxing and in one cell of its face, in Ge, Ge at 1.0 Å, Ti at 1.3 Å, Ti at 2.3 Å"], "other_endings": [], "bonding": "shortest distance across 1.90 Å (Ge–O, the film's atom first); contacts within 1.17 times their covalent radii and 0.7 Å of both atoms' shortest: Ge–O 6.2 per nm² at 1.90–1.93 Å, Ti–O 2.1 per nm² at 2.05 Å, Ge–U 4.1 per nm² at 3.07–3.50 Å", "structure": {"cell_A": [[0.0, 5.841, 0.0], [-8.261, 0.0, 0.0], [0.0, 0.0, 46.08]], "symbols": "O U O O O U O O O U O O O U O O O U O O O U O O O U O O O U O O O U O O O U O O O U O O O U O O O U O O O U O O Ge Ge Ti Ti Ge Ge Ge Ge Ti Ti Ge Ge Ge Ge Ti Ti Ge Ge Ge Ge Ti Ti Ge Ge Ge Ge Ti Ti Ge Ge Ge Ge Ti Ti Ge Ge", "substrate_atoms": 56, "positions_from_the_learned_potential_A": [[-4.12, 1.13, 6.9], [-4.13, 0.08, 8.36], [-2.07, 5.7, 8.29], [-4.13, 4.76, 9.86], [-4.12, 1.82, 9.79], [-4.12, 2.99, 11.32], [-2.06, 3.08, 11.32], [-4.13, 1.46, 12.76], [-4.13, 4.38, 12.76], [-4.13, 0.0, 14.22], [-2.07, 0.0, 14.22], [-4.13, 4.38, 15.68], [-4.13, 1.46, 15.68], [-4.13, 2.92, 17.14], [-2.07, 2.92, 17.14], [-4.13, 1.46, 18.6], [-4.13, 4.38, 18.6], [-4.13, 0.0, 20.06], [-2.07, 0.0, 20.06], [-4.13, 4.38, 21.52], [-4.13, 1.46, 21.52], [-4.14, 2.93, 22.9], [-2.06, 3.08, 23.09], [-4.16, 1.39, 24.25], [-4.47, 4.42, 24.76], [-4.04, 0.08, 25.82], [-1.96, 5.3, 25.8], [-3.53, 1.63, 26.9], [-8.25, 1.13, 6.9], [-0.0, 0.08, 8.36], [-6.2, 5.7, 8.29], [-8.26, 4.76, 9.86], [-8.25, 1.82, 9.79], [-8.25, 2.99, 11.32], [-6.19, 3.08, 11.32], [0.0, 1.46, 12.76], [0.0, 4.38, 12.76], [0.0, 0.0, 14.22], [-6.2, 0.0, 14.22], [0.0, 4.38, 15.68], [0.0, 1.46, 15.68], [0.0, 2.92, 17.14], [-6.2, 2.92, 17.14], [0.0, 1.46, 18.6], [0.0, 4.38, 18.6], [0.0, 0.0, 20.06], [-6.2, 0.0, 20.06], [0.0, 4.38, 21.52], [0.0, 1.46, 21.52], [-8.26, 2.92, 22.92], [-6.2, 2.85, 22.9], [-0.09, 1.45, 24.56], [-7.82, 4.35, 24.6], [-0.01, 5.77, 25.84], [-6.21, 0.48, 26.52], [-0.24, 1.21, 27.7], [-6.24, 4.46, 39.18], [-6.13, 1.91, 38.6], [-0.19, 3.08, 38.09], [-7.8, 0.18, 37.25], [-6.1, 4.07, 36.73], [-1.17, 4.14, 35.96], [-7.8, 2.13, 35.56], [-6.96, 5.08, 34.54], [-5.24, 3.15, 34.25], [-0.32, 3.17, 33.28], [-6.86, 1.28, 32.92], [-6.01, 4.15, 32.0], [-0.19, 5.08, 31.53], [-7.72, 2.28, 30.62], [-1.88, 3.26, 30.38], [-5.28, 3.21, 29.5], [-7.53, 4.33, 28.88], [-6.62, 1.5, 28.03], [-2.11, 1.54, 39.18], [-2.0, 4.83, 38.6], [-4.32, 0.16, 38.09], [-3.67, 3.1, 37.25], [-1.97, 1.14, 36.73], [-5.3, 1.22, 35.96], [-3.67, 5.05, 35.56], [-2.83, 2.16, 34.54], [-1.11, 0.23, 34.25], [-4.47, 0.25, 33.32], [-2.69, 4.21, 32.98], [-1.82, 1.26, 31.95], [-4.34, 2.16, 31.62], [-3.62, 5.17, 30.85], [-5.99, 0.3, 30.4], [-1.0, 0.37, 29.3], [-3.38, 1.53, 28.82], [-3.19, 4.67, 28.44]], "relaxed_positions_A": [[-4.12, 1.13, 6.9], [-4.13, 0.08, 8.36], [-2.07, 5.7, 8.29], [-4.13, 4.76, 9.86], [-4.12, 1.82, 9.79], [-4.12, 2.99, 11.32], [-2.06, 3.08, 11.32], [-4.13, 1.46, 12.76], [-4.13, 4.38, 12.76], [-4.13, 0.0, 14.22], [-2.07, 0.0, 14.22], [-4.13, 4.38, 15.68], [-4.13, 1.46, 15.68], [-4.13, 2.92, 17.14], [-2.07, 2.92, 17.14], [-4.13, 1.46, 18.6], [-4.13, 4.38, 18.6], [-4.13, 0.0, 20.06], [-2.07, 0.0, 20.06], [-4.13, 4.38, 21.52], [-4.13, 1.46, 21.52], [-4.15, 2.94, 22.96], [-2.08, 3.04, 23.12], [-4.2, 1.37, 24.26], [-4.51, 4.38, 24.73], [-4.08, 0.04, 25.84], [-2.02, 5.41, 25.6], [-3.59, 1.57, 26.94], [-8.25, 1.13, 6.9], [-0.0, 0.08, 8.36], [-6.2, 5.7, 8.29], [-8.26, 4.76, 9.86], [-8.25, 1.82, 9.79], [-8.25, 2.99, 11.32], [-6.19, 3.08, 11.32], [0.0, 1.46, 12.76], [0.0, 4.38, 12.76], [0.0, 0.0, 14.22], [-6.2, 0.0, 14.22], [0.0, 4.38, 15.68], [0.0, 1.46, 15.68], [0.0, 2.92, 17.14], [-6.2, 2.92, 17.14], [0.0, 1.46, 18.6], [0.0, 4.38, 18.6], [0.0, 0.0, 20.06], [-6.2, 0.0, 20.06], [0.0, 4.38, 21.52], [0.0, 1.46, 21.52], [-8.26, 2.92, 22.98], [-6.19, 2.86, 22.88], [-0.01, 1.44, 24.49], [-7.87, 4.33, 24.58], [-0.06, 5.78, 25.87], [-6.25, 0.44, 26.53], [-0.25, 1.21, 27.65], [-6.15, 4.48, 39.2], [-6.04, 1.92, 38.63], [-0.1, 3.09, 38.12], [-7.71, 0.19, 37.28], [-6.01, 4.08, 36.75], [-1.08, 4.16, 35.99], [-7.71, 2.14, 35.58], [-6.87, 5.09, 34.57], [-5.15, 3.16, 34.28], [-0.26, 3.16, 33.29], [-6.79, 1.29, 32.93], [-6.0, 4.14, 32.01], [-0.14, 5.1, 31.57], [-7.7, 2.23, 30.62], [-1.8, 3.26, 30.38], [-5.25, 3.19, 29.5], [-7.51, 4.31, 28.95], [-6.67, 1.57, 28.01], [-2.02, 1.55, 39.2], [-1.91, 4.84, 38.63], [-4.23, 0.17, 38.12], [-3.58, 3.11, 37.28], [-1.88, 1.16, 36.75], [-5.21, 1.23, 35.99], [-3.58, 5.06, 35.58], [-2.74, 2.17, 34.57], [-1.02, 0.24, 34.28], [-4.4, 0.25, 33.31], [-2.63, 4.21, 32.99], [-1.83, 1.24, 31.97], [-4.29, 2.19, 31.63], [-3.59, 5.15, 30.84], [-5.94, 0.32, 30.4], [-1.01, 0.31, 29.32], [-3.35, 1.52, 28.86], [-3.13, 4.61, 28.47]], "largest_force_eV_per_A": 0.076}, "notes_on_the_results": {"warnings": ["UO₃'s bare levels, and so the dipole, are those of its partly filled plane, and may be far from a real surface's. So may the line-up, where the crystals hardly bond.", "The Fermi level has reached r²SCAN's own conduction band, whose carriers hold it back, so the barriers are less sure. The edges are read just behind the relaxed atoms."]}, "run_times": ["structure search with the learned potential PET-MAD and D3 (92 atoms): 201 s on 16 vCPUs (AMD EPYC).", "r²SCAN+rVV10 potentials and edges of a bulk crystal in our DFT code (4 atoms): 8 s on 16 vCPUs (AMD EPYC).", "HSE06 band edges of a bulk crystal in our DFT code (4 atoms): 14 s on 16 vCPUs (AMD EPYC).", "r²SCAN+rVV10 relaxation of a slab in our DFT code, 2 runs (56 to 92 atoms): 706 to 3,327 s each on 16 vCPUs (AMD EPYC).", "r²SCAN+rVV10 single point of a slab in our DFT code, 2 runs (56 to 92 atoms): 282 to 1,968 s each on 16 vCPUs (AMD EPYC).", "r²SCAN+rVV10 relaxation of a slab in our DFT code (36 atoms): 62 s on 16 vCPUs (AMD EPYC).", "r²SCAN+rVV10 single point of a slab in our DFT code (36 atoms): 64 s on 16 vCPUs (Intel Xeon)."]}